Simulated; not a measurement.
{"reaction": "MoCp2Cl2 + SiCl2 → Mo(SiCl3)Cp2Cl", "what": "Insertion in the gas: SiCl2 inserts into the Mo–Cl bond.", "abbreviations": {"Cp": "cyclopentadienyl, C5H5"}, "about": "One reaction of two uncharged molecules in the gas. The first is a precursor for atomic layer or chemical vapour deposition, a fragment of one or the product of its earlier exchanges, and the other a co-reactant, etchant, by-product or radical that it may meet. Such reactions run where doses overlap, and are only analogues of those on a surface. The reaction was listed by rule, so the same pair may react faster in another way, and its molecules may never have been made. Each is taken as a monomer, though some, such as BH3 and many of Al's, dimerise. Formulas show which atoms are joined, and no multiple bonds.", "method": {"program": "PySCF 2.15.1, in Gaussian basis sets with density fitting. Elements beyond Kr have scalar-relativistic core potentials, and lighter ones no relativity.", "search": "The learned potential OrbMol-v2 searched each molecule's shapes, conformers and spins. It sought the path from random guesses with the bonds half made, and by drawing the free molecules together, and followed each saddle down on both sides. Isomers of one complex are taken to interconvert freely.", "structures": "The lowest few forms of each molecule and the lowest path's saddles were relaxed in ωB97X-D3(BJ), in def2-TZVP with def2-SVP on C and H. So were that path's intermediates, and the reactants' complex and the deepest one where the potential binds them by over 34 kJ/mol, in one whole spin. That functional also gave the harmonic vibrations (by finite differences), the dipoles, the Mayer bond orders and the Hirshfeld charges, whose free atoms are spherical, spin-restricted Hartree–Fock ones.", "energies": "Single points on those structures in def2-TZVPD, with no counterpoise correction. ωB97M-V is the main method, and each molecule has the spin that is lowest in it. Open shells are unrestricted, and so is a singlet saddle, pair's complex or molecule with a partly filled d shell, where ωB97X-D3(BJ) finds that lower. Those states were tested for stability only in that functional, from which the others start. The d⁰ molecules of Cr, Ru and Os were tested too, unless a doubt says otherwise, but are taken as open shells only where all four functionals prefer that by 8 kJ/mol or more, since exact exchange favours it. Other singlet molecules are restricted and untested. r²SCAN has no exact exchange, and usually puts barriers too low. Spin–orbit coupling is left out, but for the levels of free O, OH and halogen atoms, which are from separate first-order PBE0 runs in our DFT code.", "thermal_terms": "Ideal gases at 1 bar, of rigid rotors with unscaled harmonic vibrations, each in one conformer. The entropy of modes under about 100 cm⁻¹ is damped by Grimme's formula. All the methods share these terms.", "rates": "Transition-state theory from the free reactants over each saddle, with Eckart's tunnelling. That is in series with their meeting, as hard spheres 5 Å across, and with the products' parting, by detailed balance with such a meeting (or for a single product, with its falling apart at kT/h). They're forward rates, in the limit of high pressure, with any complex in a steady state. An error of 10 kJ/mol changes one eightfold at 300 °C. The shared entropies' error can be tenfold too, and isn't in the spread."}, "known_errors": ["Against measurements on small molecules, ωB97M-V missed three of our five marks. Its reaction enthalpies are off by 7 kJ/mol on average (8%) in 27 cases with no transition metal, which passed, and by 20 (24%) in 14 with one, which missed. Its 16 rates of abstraction are off threefold on average, which passed. Its 12 other rates are off twentyfold, and their changes between like cases by 106%, which missed. The worst are its only two of transition metals: Ti(NMe2)4 with NH3 is ten million times too slow, for no known reason, and Fe(CO)4 with H2, which changes spin, 20,000 times too fast. Its 20 activation energies are off by 7 kJ/mol (42%), which missed. In that order CCSD(T), which lacks that Ti case, is off by 6%, 16%, elevenfold, eightfold and 21%. Four more cases have no calculated rate. Nearly all the rates are of silanes and germanes, and none is of Mo, W, Ru, Rh or Ir, nor of an exchange between centres, a silylation, an addition to an oxo or a transfer of O.", "In 47 random cases with a rate, most of them small, a separate search from other random starts gave one over ten times higher in 1 (2%), by 300,000 times, and over ten times lower in 2.", "DFT refines only the potential's lowest saddle for a stage, unless that fails. "], "molecules": {"MoCp2Cl2": {"spin": "singlet", "reacting_bonds": ["Mo–Cl 2.44 Å, order 0.91"], "charges_e": ["Mo +0.50"], "dipole_D": 7.45, "symmetry_number": 1}, "SiCl2": {"spin": "singlet", "dipole_D": 0.89, "symmetry_number": 2}, "Mo(SiCl3)Cp2Cl": {"spin": "singlet", "reacting_bonds": ["Mo–Si 2.48 Å, order 0.85", "Si–Cl 2.07 Å, order 1.13"], "charges_e": ["Mo +0.39", "Si +0.18"], "dipole_D": 7.91, "symmetry_number": 1}}, "the_parted_bond_in_the_product": "Mo–Cl 3.90 Å, order 0.03", "reaction_enthalpy_at_298_K_kJ_mol": {"ωB97M-V": -249.5, "PW6B95-D3(BJ)": -255.1, "PBE0-D3(BJ)": -266.9, "r²SCAN-D4": -253.1, "range": "17.4 kJ/mol, 7% of their mean size", "signs": "agree"}, "of_which_zero_point_kJ_mol": 7.6, "reaction_entropy_at_298_K_J_mol_K": -198.4, "ωB97M-V_reaction_free_energy_at_1_bar_kJ_mol": {"100 °C": -174.9, "200 °C": -154.5, "300 °C": -134.2, "400 °C": -114.0}, "paths": [{"whole_spin": "singlet", "tries": 208, "path": "The lowest found. A lower one may exist.", "stages": [{"imaginary_mode_cm-1": "395i", "enthalpy_over_the_free_reactants_at_298_K_kJ_mol": {"ωB97M-V": 9.0, "PW6B95-D3(BJ)": -10.7, "PBE0-D3(BJ)": -17.4, "r²SCAN-D4": -17.3, "range": "26.4 kJ/mol, 194% of their mean size", "signs": "differ"}, "of_which_zero_point_kJ_mol": 1.6, "entropy_at_298_K_J_mol_K": -195.1, "parting": ["Mo–Cl 2.97 Å, order 0.33"], "forming": ["Mo–Si 3.22 Å, order 0.37", "Si–Cl 2.17 Å, order 0.90"], "charge_on_the_first_reactants_atoms_e": 0.33, "spin_on_them": -0.24, "structure_Å": "Mo 0.00 0.00 0.00; C 2.19 0.55 0.20; H 2.83 0.78 -0.65; C 1.98 -0.74 0.75; H 2.39 -1.69 0.40; C 1.14 -0.56 1.90; H 0.75 -1.36 2.53; C 0.87 0.82 2.06; H 0.25 1.26 2.84; C 1.47 1.51 0.98; H 1.40 2.58 0.79; C -1.61 0.93 -1.49; H -2.54 1.38 -1.15; C -1.40 -0.45 -1.75; H -2.15 -1.23 -1.64; C -0.04 -0.65 -2.15; H 0.41 -1.59 -2.46; C 0.59 0.63 -2.10; H 1.61 0.85 -2.40; C -0.37 1.59 -1.65; H -0.19 2.65 -1.47; Cl -2.44 -0.06 1.70; Cl -0.63 -2.34 0.36; Cl -3.89 2.73 0.79; Si -2.00 2.05 1.47; Cl -2.01 2.64 3.50"}], "lowest_complexes_found": [{"what": "the reactants' complex", "enthalpy_over_the_free_reactants_at_298_K_kJ_mol": {"ωB97M-V": -86.6, "PW6B95-D3(BJ)": -91.2, "PBE0-D3(BJ)": -93.0, "r²SCAN-D4": -86.3, "range": "6.7 kJ/mol, 8% of their mean size", "signs": "agree"}, "entropy_at_298_K_J_mol_K": -188.5, "parting": ["Mo–Cl 2.49 Å, order 0.68"], "forming": ["Mo–Si 4.26 Å, order 0.03", "Si–Cl 2.37 Å, order 0.63"], "charge_on_the_first_reactants_atoms_e": 0.3}]}], "rates": {"°C": [100, 200, 300, 400], "log10_rate_constant_cm3_per_molecule_and_s": {"ωB97M-V": [-17.9, -17.6, -17.4, -17.2], "PW6B95-D3(BJ)": [-15.2, -15.5, -15.6, -15.6], "PBE0-D3(BJ)": [-14.3, -14.7, -15.0, -15.1], "r²SCAN-D4": [-14.3, -14.7, -15.0, -15.1], "range": [3.6, 2.9, 2.4, 2.1]}, "ωB97M-V_log10_chance_per_collision": [-8.3, -8.1, -7.9, -7.7], "ωB97M-V_limited_at_300_°C_by": "a saddle", "ωB97M-V_tunnelling_factor_at_the_highest_saddle": [1.1, 1.1, 1.0, 1.0]}, "doubts": ["A single product has to lose its energy in collisions, so at a reactor's low pressure the rate can be far lower, or the product may fall apart in another way.", "Some of these results are doubtful; see the notes after them."], "notes_on_the_results": {"doubts": ["The singlet saddle mixes spins (⟨S²⟩ is 0.21 in ωB97M-V, for 0), so one determinant describes it poorly, and nothing was projected out."]}, "run_times": ["search over shapes, conformers and spins, with the learned potential OrbMol-v2, 2 runs (3 to 23 atoms): 10 to 329 s each on 4 vCPUs (AMD EPYC).", "ωB97X-D3(BJ) relaxations and vibrations, and single points in four functionals, in PySCF, 2 runs (23 to 26 atoms): 3,498 to 7,138 s each on 16 vCPUs (AMD EPYC, Intel Xeon).", "ωB97X-D3(BJ) relaxations and vibrations, and single points in four functionals, in PySCF (3 atoms): 74 s on 4 vCPUs (AMD EPYC).", "search over shapes, conformers and spins, with the learned potential OrbMol-v2 (26 atoms): 163 s on 16 vCPUs (Intel Xeon).", "search for a reaction's path, with the learned potential OrbMol-v2, 2 runs (26 atoms): 1,628 to 1,800 s each on 16 vCPUs (AMD EPYC).", "ωB97X-D3(BJ) saddle search and vibrations, and single points in four functionals, in PySCF (26 atoms): 14,643 s on 16 vCPUs (AMD EPYC).", "ωB97X-D3(BJ) relaxation of a complex, its vibrations, and single points in four functionals, in PySCF (26 atoms): 7,333 s on 16 vCPUs (AMD EPYC)."]}